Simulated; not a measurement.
{"series": "Core-level shifts of the host's atoms around a guest on a site of La next to an interstitial H in hexagonal La₂O₃", "what_changes": "the guest and the charge, and with them at times the shape or the kind of site", "about": "These values are gathered from the members' own records, and the series may have further members that aren't given here. A pair of members is compared in the methods that have both. The methods disagree on it if two put it in opposite orders, each by more than any stated margin, and it's otherwise too close to tell if one is within that margin. Signs are counted likewise. A percentage is null where the mean size is within the margin. Agreement between methods doesn't show that they're right.", "quantities": [{"quantity": "the O 1s shift of any O that is bonded to H, or else of the defect's own O, or else of the one whose bonds it changes most, or if our count of bonds finds none, of the one within 5.5 Å that has the largest initial-state shift, against its own site in the perfect crystal (or, if it's on none, the mean of the sites), in eV", "methods_and_checks": ["Each is a ΔSCF shift in VASP, with a whole core hole, on r²SCAN's structure in a cell of 120 sites, and is positive for a higher binding energy. A small v is a vacancy. This method missed its lab check: r²SCAN's shifts of hosts' atoms were a mean 56% off those measured for the same bonds at surfaces, at interfaces and in films, mostly too large at charged defects and too small at neutral ones, and its shifts of guests were 89% off. That of Si–H in silicon had the wrong sign, and no metal's line was checked."], "members": [{"member": "Al_La–H_i(+1)", "note": "The O is on or near a site of its own, 1.0 Å from the nearest part of the defect, and has 1 H at 0.98 Å and 5 La at 2.60 to 2.82 Å.", "r²SCAN": 2.64, "HSE06": 2.67, "PBEsol": 2.39}, {"member": "Al_La–H_i(-1)", "note": "The O is on or near a site of its own, 1.8 Å from the nearest part of the defect, and has 1 Al at 1.79 Å and 3 La at 2.54 to 2.65 Å. Another O shifts the other way, by -0.37 eV in r²SCAN.", "r²SCAN": 0.38, "HSE06": 0.38, "PBEsol": 0.3}, {"member": "Ge_La–H_i(+2)", "note": "The O is on or near a site of its own, 1.0 Å from the nearest part of the defect, and has 1 H at 0.98 Å, 5 La at 2.55 to 2.86 Å and 1 O at 2.80 Å.", "r²SCAN": 2.63, "HSE06": 2.67, "PBEsol": 2.38}, {"member": "Hf_La–H_i(+2)", "note": "The O is on or near a site of its own, 1.0 Å from the nearest part of the defect, and has 1 H at 0.99 Å, 5 La at 2.53 to 2.96 Å and 2 O at 2.64 to 2.88 Å. The empty site of O is of kind 2 of 2, which has 4 La at 2.37 to 2.45 Å in the perfect crystal.", "r²SCAN": 2.4, "HSE06": 2.43, "PBEsol": 2.18}, {"member": "Hf_La–H_i(0)", "note": "The O is on or near a site of its own, 2.2 Å from the nearest part of the defect, and has 1 Hf at 2.18 Å and 4 La at 2.67 to 2.79 Å. The empty site of O is of kind 2 of 2, which has 4 La at 2.37 to 2.45 Å in the perfect crystal.", "r²SCAN": 0.47, "HSE06": 0.48, "PBEsol": 0.42}, {"member": "Si_La–H_i(+2)", "note": "The O is on or near a site of its own, 1.0 Å from the nearest part of the defect, and has 1 H at 0.98 Å and 5 La at 2.61 to 2.82 Å.", "r²SCAN": 2.7, "HSE06": 2.74, "PBEsol": 2.45}, {"member": "Si_La–H_i(-2)", "note": "The O is on or near a site of its own, 1.7 Å from the nearest part of the defect, and has 1 Si at 1.72 Å and 3 La at 2.50 to 2.77 Å. Another O shifts the other way, by -0.61 eV in r²SCAN.", "r²SCAN": 0.54, "HSE06": 0.52, "PBEsol": 0.46}, {"member": "Si_La–H_i(0)", "note": "The O is on or near a site of its own, 1.6 Å from the nearest part of the defect, and has 1 Si at 1.65 Å and 3 La at 2.67 to 2.75 Å.", "r²SCAN": 1.19, "HSE06": 1.21, "PBEsol": 1.05}, {"member": "Sr_La–H_i(0)", "note": "The O is on or near a site of its own, 1.0 Å from the nearest part of the defect, and has 1 H at 0.98 Å, 5 La at 2.72 to 2.95 Å and 1 Sr at 2.97 Å.", "r²SCAN": 2.83, "HSE06": 2.86, "PBEsol": 2.55}, {"member": "Y_La–H_i(+1)", "note": "The O is on or near a site of its own, 1.0 Å from the nearest part of the defect, and has 1 H at 0.98 Å, 5 La at 2.71 to 2.93 Å, 1 O at 2.87 Å and 1 Y at 3.09 Å.", "r²SCAN": 2.74, "HSE06": 2.78, "PBEsol": 2.48}, {"member": "Y_La–H_i(-1)", "note": "The O is on or near a site of its own, 2.4 Å from the nearest part of the defect, and has 1 Y at 2.35 Å and 3 La at 2.35 to 2.39 Å.", "r²SCAN": -0.13, "HSE06": -0.15, "PBEsol": -0.13}, {"member": "Zr_La–H_i(+2)", "note": "The O is on or near a site of its own, 1.0 Å from the nearest part of the defect, and has 1 H at 0.99 Å, 5 La at 2.54 to 2.96 Å and 2 O at 2.64 to 2.88 Å. The empty site of O is of kind 2 of 2, which has 4 La at 2.37 to 2.45 Å in the perfect crystal.", "r²SCAN": 2.43, "HSE06": 2.46, "PBEsol": 2.2}, {"member": "Zr_La–H_i(-2)", "note": "The O is on or near a site of its own, 2.1 Å from the nearest part of the defect, and has 1 Zr at 2.13 Å and 4 La at 2.73 to 2.75 Å. Another O shifts the other way, by -0.39 eV in r²SCAN.", "r²SCAN": 0.3, "HSE06": 0.29, "PBEsol": 0.3}, {"member": "Zr_La–H_i(0)", "note": "The O is on or near a site of its own, 2.2 Å from the nearest part of the defect, and has 1 Zr at 2.20 Å and 5 La at 2.62 to 3.24 Å. The empty site of O is of kind 2 of 2, which has 4 La at 2.37 to 2.45 Å in the perfect crystal.", "r²SCAN": 0.44, "HSE06": 0.46, "PBEsol": 0.4}], "agreement": {"margin": 0.1, "all methods": {"on_each_member's_sign": {"agree": 14, "disagree": 0}, "on_each_pair's_order": {"agree": 75, "disagree": 0, "too_close_to_tell": 16}}, "HSE06 against r²SCAN": {"on_each_member's_sign": {"agree": 14, "disagree": 0}, "on_each_pair's_order": {"agree": 78, "disagree": 0, "too_close_to_tell": 13}, "mean_difference": 0.0171, "mean_absolute_difference_as_percent_of_the_mean_size": 1.6, "mean_absolute_difference_in_changes_between_members_as_percent_of_their_mean_size": 1.9}, "PBEsol against r²SCAN": {"on_each_member's_sign": {"agree": 14, "disagree": 0}, "on_each_pair's_order": {"agree": 75, "disagree": 0, "too_close_to_tell": 16}, "mean_difference": -0.152, "mean_absolute_difference_as_percent_of_the_mean_size": 9.8, "mean_absolute_difference_in_changes_between_members_as_percent_of_their_mean_size": 9.4}}}]}